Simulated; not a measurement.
{"series": "The 180° wall on (10-10), the zigzag inversion boundary IDB*, in GaN alloyed with Sc, in arrangement 3", "what_changes": "the share of its Ga that is replaced", "about": "These values are gathered from the members' own records, and the series may have further members that aren't given here. A pair of members is compared in the methods that have both. The methods disagree on it if two put it in opposite orders, each by more than any stated margin, and it's otherwise too close to tell if one is within that margin. Signs are counted likewise. A percentage is null where the mean size is within the margin. Agreement between methods doesn't show that they're right.", "quantities": [{"quantity": "the wall's energy, in mJ/m²", "methods_and_checks": ["Plane-wave PAW DFT at 0 K in the DFT code. The structures are r²SCAN+rVV10's, and the other methods are single points on those, scaled to their own lattices. No directly measured wall energy was found to check these against."], "members": [{"member": "6.5%", "r²SCAN+rVV10": 316.0, "r²SCAN": 297.0, "PBEsol": 293.0, "LDA": 320.0, "HSE06": 286.0}, {"member": "13.0%", "r²SCAN+rVV10": 293.0, "r²SCAN": 275.0, "PBEsol": 270.0, "LDA": 295.0, "HSE06": 265.0}, {"member": "18.5%", "r²SCAN+rVV10": 290.0, "r²SCAN": 273.0, "PBEsol": 266.0, "LDA": 291.0, "HSE06": 262.0}, {"member": "25.0%", "r²SCAN+rVV10": 264.0, "r²SCAN": 249.0, "PBEsol": 241.0, "LDA": 264.0, "HSE06": 239.0}, {"member": "31.5%", "r²SCAN+rVV10": 252.0, "r²SCAN": 237.0, "PBEsol": 228.0, "LDA": 250.0, "HSE06": 228.0}, {"member": "37.0%", "r²SCAN+rVV10": 234.0, "r²SCAN": 221.0, "PBEsol": 213.0, "LDA": 232.0, "HSE06": 213.0}, {"member": "43.5%", "r²SCAN+rVV10": 238.0, "r²SCAN": 226.0, "PBEsol": 214.0, "LDA": 234.0, "HSE06": 217.0}, {"member": "50.0%", "r²SCAN+rVV10": 219.0, "r²SCAN": 210.0, "PBEsol": 199.0, "LDA": 215.0, "HSE06": 204.0}], "agreement": {"margin": 10.0, "all methods": {"on_each_member's_sign": {"agree": 8, "disagree": 0}, "on_each_pair's_order": {"agree": 25, "disagree": 0, "too_close_to_tell": 3}}, "r²SCAN against r²SCAN+rVV10": {"on_each_member's_sign": {"agree": 8, "disagree": 0}, "on_each_pair's_order": {"agree": 26, "disagree": 0, "too_close_to_tell": 2}, "mean_difference": -14.8, "mean_absolute_difference_as_percent_of_the_mean_size": 5.6, "mean_absolute_difference_in_changes_between_members_as_percent_of_their_mean_size": 9.8}, "PBEsol against r²SCAN+rVV10": {"on_each_member's_sign": {"agree": 8, "disagree": 0}, "on_each_pair's_order": {"agree": 26, "disagree": 0, "too_close_to_tell": 2}, "mean_difference": -22.8, "mean_absolute_difference_as_percent_of_the_mean_size": 8.6, "mean_absolute_difference_in_changes_between_members_as_percent_of_their_mean_size": 4.0}, "LDA against r²SCAN+rVV10": {"on_each_member's_sign": {"agree": 8, "disagree": 0}, "on_each_pair's_order": {"agree": 26, "disagree": 0, "too_close_to_tell": 2}, "mean_difference": -0.625, "mean_absolute_difference_as_percent_of_the_mean_size": 0.9, "mean_absolute_difference_in_changes_between_members_as_percent_of_their_mean_size": 8.5}, "HSE06 against r²SCAN+rVV10": {"on_each_member's_sign": {"agree": 8, "disagree": 0}, "on_each_pair's_order": {"agree": 25, "disagree": 0, "too_close_to_tell": 3}, "mean_difference": -24.0, "mean_absolute_difference_as_percent_of_the_mean_size": 9.1, "mean_absolute_difference_in_changes_between_members_as_percent_of_their_mean_size": 14.2}}}, {"quantity": "the mean barrier to one step of the wall, in mJ/m²", "methods_and_checks": ["Plane-wave PAW DFT at 0 K in the DFT code. The structures are r²SCAN+rVV10's, and the other methods are single points on those, scaled to their own lattices. These barriers are for a periodic cell, and none has been checked against a measurement. In AlN eight defects' effects on one changed by 100% of their mean size, on average, in a cell of twice the area. The wall was held flat, so that all the rows of atoms in one plane reverse together. A wall that moves row by row meets lower barriers."], "members": [{"member": "6.5%", "r²SCAN+rVV10": 530.0, "r²SCAN": 525.0, "PBEsol": 501.0, "LDA": 534.0, "HSE06": 526.0}, {"member": "13.0%", "r²SCAN+rVV10": 508.0, "r²SCAN": 503.0, "PBEsol": 477.0, "LDA": 508.0, "HSE06": 504.0}, {"member": "18.5%", "r²SCAN+rVV10": 457.0, "r²SCAN": 453.0, "PBEsol": 428.0, "LDA": 457.0, "HSE06": 454.0}, {"member": "25.0%", "r²SCAN+rVV10": 394.0, "r²SCAN": 390.0, "PBEsol": 368.0, "LDA": 393.0, "HSE06": 392.0}, {"member": "31.5%", "r²SCAN+rVV10": 323.0, "r²SCAN": 320.0, "PBEsol": 302.0, "LDA": 322.0, "HSE06": 322.0}, {"member": "37.0%", "r²SCAN+rVV10": 297.0, "r²SCAN": 295.0, "PBEsol": 277.0, "LDA": 296.0, "HSE06": 296.0}, {"member": "43.5%", "r²SCAN+rVV10": 252.0, "r²SCAN": 251.0, "PBEsol": 234.0, "LDA": 250.0, "HSE06": 252.0}, {"member": "50.0%", "r²SCAN+rVV10": 183.0, "r²SCAN": 183.0, "PBEsol": 168.0, "LDA": 180.0, "HSE06": 183.0}], "agreement": {"margin": 10.0, "all methods": {"on_each_member's_sign": {"agree": 8, "disagree": 0}, "on_each_pair's_order": {"agree": 28, "disagree": 0}}, "r²SCAN against r²SCAN+rVV10": {"on_each_member's_sign": {"agree": 8, "disagree": 0}, "on_each_pair's_order": {"agree": 28, "disagree": 0}, "mean_difference": -3.0, "mean_absolute_difference_as_percent_of_the_mean_size": 0.8, "mean_absolute_difference_in_changes_between_members_as_percent_of_their_mean_size": 1.5}, "PBEsol against r²SCAN+rVV10": {"on_each_member's_sign": {"agree": 8, "disagree": 0}, "on_each_pair's_order": {"agree": 28, "disagree": 0}, "mean_difference": -23.6, "mean_absolute_difference_as_percent_of_the_mean_size": 6.4, "mean_absolute_difference_in_changes_between_members_as_percent_of_their_mean_size": 4.7}, "LDA against r²SCAN+rVV10": {"on_each_member's_sign": {"agree": 8, "disagree": 0}, "on_each_pair's_order": {"agree": 28, "disagree": 0}, "mean_difference": -0.5, "mean_absolute_difference_as_percent_of_the_mean_size": 0.4, "mean_absolute_difference_in_changes_between_members_as_percent_of_their_mean_size": 1.5}, "HSE06 against r²SCAN+rVV10": {"on_each_member's_sign": {"agree": 8, "disagree": 0}, "on_each_pair's_order": {"agree": 28, "disagree": 0}, "mean_difference": -1.88, "mean_absolute_difference_as_percent_of_the_mean_size": 0.5, "mean_absolute_difference_in_changes_between_members_as_percent_of_their_mean_size": 1.3}}}]}